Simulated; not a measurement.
{"series": "Single impacts of Ar at 15 eV on bare amorphous InGaZnO₄, along the normal", "what_changes": "the aim", "about": "These values are gathered from the members' own records, and the series may have further members that aren't given here. A pair of members is compared in the methods that have both. The methods disagree on it if two put it in opposite orders, each by more than any stated margin, and it's otherwise too close to tell if one is within that margin. Signs are counted likewise. A percentage is null where the mean size is within the margin. Agreement between methods doesn't show that they're right.", "quantities": [{"quantity": "the share of its energy that the projectile takes away, in %", "methods_and_checks": ["Each value is from one trajectory of a neutral atom into a slab at rest, by Born–Oppenheimer dynamics in VASP in the functional that is named. It hasn't been checked against measurements. The periodic cells are small, which can change what leaves and the damage. Such cells were tested against much larger ones with Ar, on a learned potential. Where either cell lost an atom off its top, both lost as many in about 70%. The counts of broken bonds differed by 28% of their mean. Bonds are judged by distance."], "members": [{"member": "a point 0.1 Å from the highest In atom", "note": "In r²SCAN: The Ar is reflected, and keeps 5.58 eV (37.2% of its energy). Nothing else leaves within 218 fs. Once relaxed, atoms of the slab that have moved by over 1 Å: 1 In and 3 O (the deepest began 5.0 Å beneath the host's top). The furthest move is 1.97 Å. Bonds between its remaining atoms that are broken: 1 Ga–O. New ones: 5 In–O, 1 Ga–O and 1 Zn–O (1.98 to 2.58 Å).", "r²SCAN": 37.2}, {"member": "a point 0.1 Å from the highest atom, which is O", "note": "In r²SCAN: The Ar hasn't left by the end, when it's 1.3 Å above the host's top, with 0.0 eV of kinetic energy. Once relaxed it lies 1.0 Å above the host's top, 3.12 Å from the nearest In. Nothing leaves within 701 fs. Once relaxed, atoms of the slab that have moved by over 1 Å: 1 Ga and 2 O (the deepest began 2.6 Å beneath the host's top). The furthest move is 2.49 Å. Bonds between its remaining atoms that are broken: 1 In–O and 1 Ga–O. New ones: 1 Zn–O, 1 In–O and 1 Ga–O (1.95 to 2.20 Å). Its own record lists a doubt."}, {"member": "a point 0.1 Å from the middle of the widest gap between the top atoms", "note": "In r²SCAN: The Ar is reflected, and keeps 1.72 eV (11.4% of its energy). Nothing else leaves within 342 fs. Once relaxed, atoms of the slab that have moved by over 1 Å: 1 Zn and 1 O (the deepest began 1.8 Å beneath the host's top). The furthest move is 2.71 Å. Bonds between its remaining atoms that are broken: 2 Zn–O and 1 In–O. New ones: 2 In–O, 1 Ga–O and 1 Zn–O (2.04 to 2.27 Å). Its own record lists a doubt.", "r²SCAN": 11.4}, {"member": "point 1 of an evenly scattered sequence", "note": "In r²SCAN: The Ar is reflected, and keeps 3.19 eV (21.3% of its energy). Nothing else leaves within 545 fs. No bond is left broken or new. Its own record lists a doubt.", "r²SCAN": 21.3}]}, {"quantity": "the projectile's greatest depth beneath the host's highest atom, in Å", "methods_and_checks": ["Each value is from one trajectory of a neutral atom into a slab at rest, by Born–Oppenheimer dynamics in VASP in the functional that is named. It hasn't been checked against measurements."], "members": [{"member": "a point 0.1 Å from the highest In atom", "r²SCAN": -0.44}, {"member": "a point 0.1 Å from the highest atom, which is O", "note": "Its own record lists a doubt.", "r²SCAN": -0.69}, {"member": "a point 0.1 Å from the middle of the widest gap between the top atoms", "note": "Its own record lists a doubt.", "r²SCAN": 2.57}, {"member": "point 1 of an evenly scattered sequence", "note": "Its own record lists a doubt.", "r²SCAN": 0.89}]}, {"quantity": "the greatest kinetic energy of any of the slab's atoms, in eV", "methods_and_checks": ["Each value is from one trajectory of a neutral atom into a slab at rest, by Born–Oppenheimer dynamics in VASP in the functional that is named. It hasn't been checked against measurements."], "members": [{"member": "a point 0.1 Å from the highest In atom", "r²SCAN": 5.96}, {"member": "a point 0.1 Å from the highest atom, which is O", "note": "Its own record lists a doubt.", "r²SCAN": 8.15}, {"member": "a point 0.1 Å from the middle of the widest gap between the top atoms", "note": "Its own record lists a doubt.", "r²SCAN": 4.23}, {"member": "point 1 of an evenly scattered sequence", "note": "Its own record lists a doubt.", "r²SCAN": 4.78}]}, {"quantity": "the potential energy at the step with the greatest force on the projectile, in eV", "methods_and_checks": ["Single points in VASP on structures from one r²SCAN trajectory for each member, counted from the slab at rest and the projectile far away. All the methods share those structures, and what an impact leaves is partly chance, so their agreement doesn't make a jump between members a trend. No such energy has been checked against a measurement."], "members": [{"member": "a point 0.1 Å from the highest In atom", "r²SCAN": 10.71, "r²SCAN+rVV10": 10.58, "PBEsol": 10.21, "RPBE": 11.46}, {"member": "a point 0.1 Å from the highest atom, which is O", "note": "Its own record lists a doubt.", "r²SCAN": 7.17, "r²SCAN+rVV10": 7.05, "PBEsol": 6.54, "RPBE": 7.49}, {"member": "a point 0.1 Å from the middle of the widest gap between the top atoms", "note": "Its own record lists a doubt.", "r²SCAN": 3.61, "r²SCAN+rVV10": 3.46, "PBEsol": 3.34, "RPBE": 4.06}, {"member": "point 1 of an evenly scattered sequence", "note": "Its own record lists a doubt.", "r²SCAN": 9.22, "r²SCAN+rVV10": 9.04, "PBEsol": 8.7, "RPBE": 10.01, "HSE06": 9.32}], "agreement": {"margin": 0.2, "all methods": {"on_each_member's_sign": {"agree": 4, "disagree": 0}, "on_each_pair's_order": {"agree": 6, "disagree": 0}}, "r²SCAN+rVV10 against r²SCAN": {"on_each_member's_sign": {"agree": 4, "disagree": 0}, "on_each_pair's_order": {"agree": 6, "disagree": 0}, "mean_difference": -0.145, "mean_absolute_difference_as_percent_of_the_mean_size": 1.9, "mean_absolute_difference_in_changes_between_members_as_percent_of_their_mean_size": 0.9}, "PBEsol against r²SCAN": {"on_each_member's_sign": {"agree": 4, "disagree": 0}, "on_each_pair's_order": {"agree": 6, "disagree": 0}, "mean_difference": -0.48, "mean_absolute_difference_as_percent_of_the_mean_size": 6.3, "mean_absolute_difference_in_changes_between_members_as_percent_of_their_mean_size": 4.7}, "RPBE against r²SCAN": {"on_each_member's_sign": {"agree": 4, "disagree": 0}, "on_each_pair's_order": {"agree": 6, "disagree": 0}, "mean_difference": 0.577, "mean_absolute_difference_as_percent_of_the_mean_size": 7.5, "mean_absolute_difference_in_changes_between_members_as_percent_of_their_mean_size": 7.3}}}, {"quantity": "the lasting energy of the relaxed slab and of all that left it, in eV", "methods_and_checks": ["Single points in VASP on structures from one r²SCAN trajectory for each member, counted from the slab at rest and the projectile far away. All the methods share those structures, and what an impact leaves is partly chance, so their agreement doesn't make a jump between members a trend. No such energy has been checked against a measurement. The periodic cells are small, which can change what leaves and the damage. Such cells were tested against much larger ones with Ar, on a learned potential. Where either cell lost an atom off its top, both lost as many in about 70%. The counts of broken bonds differed by 28% of their mean. Bonds are judged by distance."], "members": [{"member": "a point 0.1 Å from the highest In atom", "r²SCAN": 0.81, "r²SCAN+rVV10": 0.65, "PBEsol": 0.73, "RPBE": 1.74}, {"member": "a point 0.1 Å from the highest atom, which is O", "note": "Its own record lists a doubt.", "r²SCAN": 0.75, "r²SCAN+rVV10": 0.45, "PBEsol": 0.71, "RPBE": 2.14}, {"member": "a point 0.1 Å from the middle of the widest gap between the top atoms", "note": "Its own record lists a doubt.", "r²SCAN": 1.84, "r²SCAN+rVV10": 1.74, "PBEsol": 1.68, "RPBE": 1.75}, {"member": "point 1 of an evenly scattered sequence", "note": "No bond is left broken or new. Its own record lists a doubt."}], "agreement": {"margin": 0.3, "all methods": {"on_each_member's_sign": {"agree": 3, "disagree": 0}, "on_each_pair's_order": {"agree": 0, "disagree": 1, "too_close_to_tell": 2}}, "r²SCAN+rVV10 against r²SCAN": {"on_each_member's_sign": {"agree": 3, "disagree": 0}, "on_each_pair's_order": {"agree": 2, "disagree": 0, "too_close_to_tell": 1}, "mean_difference": -0.187, "mean_absolute_difference_as_percent_of_the_mean_size": 16.5, "mean_absolute_difference_in_changes_between_members_as_percent_of_their_mean_size": 18.3}, "PBEsol against r²SCAN": {"on_each_member's_sign": {"agree": 3, "disagree": 0}, "on_each_pair's_order": {"agree": 2, "disagree": 0, "too_close_to_tell": 1}, "mean_difference": -0.0933, "mean_absolute_difference_as_percent_of_the_mean_size": 8.2, "mean_absolute_difference_in_changes_between_members_as_percent_of_their_mean_size": 11.0}, "RPBE against r²SCAN": {"on_each_member's_sign": {"agree": 3, "disagree": 0}, "on_each_pair's_order": {"agree": 0, "disagree": 1, "too_close_to_tell": 2}, "mean_difference": 0.743, "mean_absolute_difference_as_percent_of_the_mean_size": 70.9, "mean_absolute_difference_in_changes_between_members_as_percent_of_their_mean_size": 135.8}}}]}